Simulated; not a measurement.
{"formula": "Hf2GaTe", "space_group": "Cmcm", "property": "Bader charges", "method": {"name": "r²SCAN+rVV10, with Bader's analysis of the density", "program": "our DFT code", "known_error": "In our tests on over 100 crystals, our DFT code's and VASP's mean charges of an element differed by 0.01 e in the median, and by about 0.3 e at most, in perchlorates, where our DFT code's match a calculation with all the electrons."}, "notes": ["Sites are numbered by element in the order of the structure's list, and are given only where an element's atoms differ by 0.05 e or more.", "A Bader charge is not an oxidation state: in a salt it's usually smaller, and in an alloy it also counts how the atoms share the space.", "Our own script averages the atoms' charges, and gives any maximum of the density on a bond between two like atoms of a non-metal or metalloid to those atoms.", "Electrons between the atoms, as in an electride, count as an atom's unless the density has a maximum there.", "The values leave out spin–orbit coupling."], "values": {"mean_charges_e": {"Hf": 1.17, "Ga": -1.2, "Te": -1.14}, "charges_of_unlike_sites_e": {"Hf1": 1.25, "Hf2": 1.09}, "mean_basin_volumes_Å3": {"Hf": 16.8, "Ga": 19.2, "Te": 33.3}}, "structure": {"cell": {"a": 3.729, "b": 24.535, "c": 3.767}, "sites": [["Hf", "4c", 0, 0.065, 0.25], ["Hf", "4c", 0, 0.359, 0.25], ["Ga", "4c", 0, 0.4686, 0.25], ["Te", "4c", 0, 0.1903, 0.25]], "relaxed_in": "r²SCAN+rVV10", "starting_structure": "a guess, made by putting other elements into another crystal's structure, and relaxing or resizing it with learned potentials"}, "ground_state": {"method": "r²SCAN+rVV10", "program": "our DFT code", "energy_above_hull_meV_per_atom": 0, "magnetic_order": "none"}, "run_times": {"this_property": ["Our DFT code, r²SCAN+rVV10 single point with Bader charges (8 atoms, 630 k-points): 23 s on 16 vCPUs (AMD EPYC)."]}}